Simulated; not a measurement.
{"material": "Pnma NiGe(011) on Pna2₁ MgGeN₂(100)", "family": "metals on semiconductors and insulators", "design": {"substrate": "MgGeN2", "film": "NiGe", "fit": 1}, "method": "One abrupt interface between two stoichiometric slabs in vacuum, at 0 K, with the film strained to the substrate. Each crystal was relaxed beforehand in r²SCAN+rVV10 in VASP. The learned potential PET-MAD ranked its faces and endings, and with D3 chose the arrangement, and but for a ferromagnet set the film's thinning and inner displacements and each slab's far face, which DFT holds as they are. r²SCAN+rVV10 in our DFT code (PAW, 480 eV, dipole correction) relaxed up to 6 Å on each side of the interface, and the same atoms of each slab alone, for up to three pairs of endings. The values are those of the pair with the highest work of separation less what its two cuts cost in the potential. Band edges are those of the unstrained bulk crystals in HSE06, plus any spin–orbit shift from r²SCAN in VASP, lined up by the atoms' potentials in each slab's middle, and followed to the interface along any field there.", "check_against_measurements": {"summary": "The barriers were compared with published measurements on 249 pairs, whatever face was measured and with a pair's two barriers related by its measured gap, and were 0.45 eV off for electrons and 0.53 for holes (root mean square), with the largest misses on wide gaps. Their differences between two substrates under one metal beat predicting none, though for electrons only narrowly without the gaps of over 5 eV, but those between two metals on one substrate didn't: they were 0.44 eV off against 0.38, though 70% of those measured at 0.2 eV or more had the right sign. The works were compared with those of 62 pairs, mostly from liquid drops on ceramics or glass and then raised by 28% (the median by which the solid metals' calculated surface energies exceed their liquids' measured surface tensions), and were 0.76 J/m² too high on average, most of all on nitrides, SiC and diamond, and their differences were worse than predicting none (1.04 against 0.54 J/m²). The dipole is unchecked. Where two metals' barriers were calculated to differ by 0.65 eV or more, the measured difference was typically a third of that, so a ranking of metals is the calculation's, and may not hold in real contacts. The 25 electron barriers that were calculated at 0.6 eV or less, with 1.5 eV or more for holes, were 0.5 eV too low on average. About a fifth of the library was added after this comparison: most of its magnets, ordered alloys and semimetals, every crystal of over 24 atoms, and those with Pr, Nd or a noble gas. Eleven electron barriers with those metals, seven of them Cr's, were then 0.77 eV off, or 0.43 without Cr on BN, which was 2.2 eV too low. Three more were stopped unfinished.", "properties": {"electron barrier": {"bar": "missed, with an error in a change of substrate of 0.63 eV, against a bar of 0.40 and 1.31 for predicting no change", "least_change_taken_as_resolved": "0.65 eV"}, "hole barrier": {"bar": "missed, with an error in a change of substrate of 0.80 eV, against a bar of 0.40 and 1.71 for predicting no change", "least_change_taken_as_resolved": "0.8 eV"}}, "failed": {"a barrier's change between two metals on one substrate": "an error of 0.44 eV, against a bar of 0.40 and 0.38 for predicting no change", "work of separation": "an error in a change of 1.04 J/m², against a bar of 0.45 and 0.54 for predicting no change"}}, "known_limit": "Against measurements of liquid metals on crystals with a gap, this method's works of separation did worse than predicting no change. They are those of ideal, clean faces, and can be many times the measured ones, above all on diamond, SiC and nitrides.", "warnings": ["Nothing tests whether the two crystals would react, or whether this interface could be grown. Other faces, endings or oxygen contents can give very different values."], "substrate": {"formula": "MgGeN2", "space_group": "Pna2_1", "lattice_lengths_A": [5.491, 6.593, 5.162], "face": "(100)", "cells_in_the_ending": 1, "outer_planes_before_relaxing": "MgGeN₂, MgGeN₂ at 1.0 Å, MgGeN₂ at 2.9 Å", "hse06_gap_eV": 4.17, "spin_orbit_coupling_included": true, "bare_ionisation_energy_eV": 6.41, "bare_electron_affinity_eV": 2.24}, "film": {"formula": "NiGe", "space_group": "Pnma", "lattice_lengths_A": [5.315, 3.426, 5.777], "face": "(011)", "cells_in_the_ending": 1, "outer_planes_before_relaxing": "Ge₂, Ni₂ at 0.8 Å, Ni₂ at 1.2 Å, Ge₂ at 2.0 Å", "bare_work_function_eV": 4.84}, "fit": "1 cell of NiGe(011) on 1 of MgGeN₂(100), with [100] along [001], in 34.0 Å² and 88 atoms; the film is strained by −1.8% and −2.9% in the plane and +3.1% along its normal", "values": {"electron_barrier_eV": 1.67, "hole_barrier_eV": 2.49, "work_of_separation_J_per_m2": 2.31, "shortest_distance_across_A": 1.91, "interface_dipole_eV": 0.93}, "standard_errors": {}, "definitions": {"electron_barrier_eV": "The substrate's conduction edge less the Fermi level.", "hole_barrier_eV": "The Fermi level less the substrate's valence edge.", "work_of_separation_J_per_m2": "The energy to part the interface into two relaxed slabs, with the film still strained.", "shortest_distance_across_A": "The shortest distance between an atom of the substrate and one of the film.", "interface_dipole_eV": "How far joining raises the film's levels against the substrate's, from where a common vacuum level puts them."}, "search": ["the learned potential PET-MAD, with D3's dispersion, relaxed 32 placings, and has a work of separation of 2.41 J/m² for this one", "MgGeN₂ ends, before relaxing and in one cell of its face, in MgGeN₂, MgGeN₂ at 1.0 Å, MgGeN₂ at 2.9 Å", "NiGe ends, before relaxing and in one cell of its face, in Ge₂, Ni₂ at 0.8 Å, Ni₂ at 1.2 Å, Ge₂ at 2.0 Å"], "other_endings": [], "bonding": "shortest distance across 1.91 Å (Ge–N, the film's atom first); contacts within 1.17 times their covalent radii and 0.7 Å of both atoms' shortest: Ge–N 5.9 per nm² at 1.91–1.93 Å, Ni–Ge 2.9 per nm² at 2.44 Å", "structure": {"cell_A": [[5.162, 0.0, 0.0], [0.0, 6.593, 0.0], [0.0, 0.0, 43.2]], "symbols": "N Mg Ge N N Ge Mg N N Mg Ge N N Ge Mg N N Mg Ge N N Ge Mg N N Mg Ge N N Ge Mg N N Mg Ge N N Ge Mg N N Mg Ge N N Ge Mg N N Mg Ge N N Ge Mg N Ge Ge Ni Ni Ni Ni Ge Ge Ge Ge Ni Ni Ni Ni Ge Ge Ge Ge Ni Ni Ni Ni Ge Ge Ge Ge Ni Ni Ni Ni Ge Ge", "substrate_atoms": 56, "positions_from_the_learned_potential_A": [[0.49, 5.69, 6.51], [2.48, 5.78, 6.6], [2.42, 2.52, 7.03], [0.69, 2.59, 6.8], [3.29, 4.04, 7.36], [0.02, 4.23, 7.39], [5.16, 0.78, 7.45], [3.08, 0.94, 7.6], [0.47, 4.23, 9.26], [2.58, 4.14, 9.39], [2.53, 0.81, 9.43], [0.69, 0.7, 9.47], [3.28, 5.89, 10.14], [5.14, 5.75, 10.2], [5.16, 2.48, 10.26], [3.06, 2.35, 10.34], [0.49, 5.65, 12.0], [2.58, 5.78, 12.08], [2.54, 2.47, 12.14], [0.68, 2.59, 12.22], [3.26, 4.0, 12.88], [5.12, 4.13, 12.95], [5.16, 0.81, 13.01], [3.07, 0.95, 13.1], [0.49, 4.24, 14.74], [2.58, 4.11, 14.83], [2.54, 0.83, 14.89], [0.68, 0.71, 14.96], [3.26, 5.89, 15.62], [5.12, 5.76, 15.7], [5.16, 2.48, 15.76], [3.07, 2.35, 15.84], [0.49, 5.65, 17.49], [2.58, 5.78, 17.57], [2.54, 2.47, 17.63], [0.68, 2.59, 17.71], [3.26, 4.0, 18.37], [5.12, 4.13, 18.44], [5.16, 0.81, 18.5], [3.07, 0.95, 18.59], [0.48, 4.24, 20.23], [2.57, 4.11, 20.29], [2.54, 0.83, 20.37], [0.68, 0.72, 20.46], [3.26, 5.88, 21.09], [5.12, 5.76, 21.18], [0.0, 2.5, 21.28], [3.06, 2.37, 21.33], [0.47, 5.65, 22.96], [2.58, 5.69, 23.02], [2.53, 2.4, 23.11], [0.69, 2.6, 23.26], [3.33, 3.92, 23.95], [0.1, 4.19, 24.1], [5.09, 0.79, 24.08], [3.03, 0.85, 23.98], [0.1, 2.06, 36.69], [4.45, 5.36, 36.69], [0.98, 4.04, 35.81], [3.57, 0.74, 35.81], [0.91, 0.11, 35.59], [3.64, 3.41, 35.59], [1.96, 2.07, 34.77], [2.59, 5.37, 34.77], [5.12, 3.74, 33.75], [4.59, 0.44, 33.75], [1.05, 5.64, 32.88], [3.5, 2.34, 32.88], [0.95, 1.83, 32.57], [3.6, 5.13, 32.57], [1.98, 3.75, 31.68], [2.57, 0.45, 31.68], [5.12, 5.44, 30.76], [4.53, 2.14, 30.75], [1.0, 0.75, 29.88], [3.51, 4.09, 29.78], [0.91, 3.53, 29.61], [3.59, 0.24, 29.52], [1.91, 5.44, 28.63], [2.5, 2.16, 28.74], [0.07, 0.46, 27.68], [4.7, 3.82, 27.67], [1.1, 2.38, 26.73], [3.52, 5.71, 26.97], [0.92, 5.16, 26.24], [3.66, 1.87, 26.81], [2.2, 0.54, 25.67], [2.73, 3.84, 25.79]], "relaxed_positions_A": [[0.49, 5.69, 6.51], [2.48, 5.78, 6.6], [2.42, 2.52, 7.03], [0.69, 2.59, 6.8], [3.29, 4.04, 7.36], [0.02, 4.23, 7.39], [5.16, 0.78, 7.45], [3.08, 0.94, 7.6], [0.47, 4.23, 9.26], [2.58, 4.14, 9.39], [2.53, 0.81, 9.43], [0.69, 0.7, 9.47], [3.28, 5.89, 10.14], [5.14, 5.75, 10.2], [5.16, 2.48, 10.26], [3.06, 2.35, 10.34], [0.49, 5.65, 12.0], [2.58, 5.78, 12.08], [2.54, 2.47, 12.14], [0.68, 2.59, 12.22], [3.26, 4.0, 12.88], [5.12, 4.13, 12.95], [5.16, 0.81, 13.01], [3.07, 0.95, 13.1], [0.49, 4.24, 14.74], [2.58, 4.11, 14.83], [2.54, 0.83, 14.89], [0.68, 0.71, 14.96], [3.26, 5.89, 15.62], [5.12, 5.76, 15.7], [5.16, 2.48, 15.76], [3.07, 2.35, 15.84], [0.49, 5.65, 17.49], [2.58, 5.78, 17.57], [2.54, 2.47, 17.63], [0.68, 2.59, 17.71], [3.26, 4.0, 18.37], [5.12, 4.13, 18.44], [5.16, 0.81, 18.5], [3.07, 0.95, 18.59], [0.48, 4.24, 20.23], [2.57, 4.11, 20.29], [2.54, 0.83, 20.38], [0.68, 0.73, 20.46], [3.26, 5.88, 21.1], [5.12, 5.77, 21.17], [0.0, 2.5, 21.3], [3.06, 2.37, 21.34], [0.48, 5.65, 22.94], [2.58, 5.68, 23.04], [2.53, 2.4, 23.12], [0.69, 2.6, 23.28], [3.33, 3.91, 23.98], [0.11, 4.21, 24.11], [5.1, 0.77, 24.08], [3.03, 0.84, 23.98], [0.11, 2.08, 36.73], [4.45, 5.37, 36.73], [0.99, 4.05, 35.85], [3.58, 0.76, 35.85], [0.92, 0.13, 35.63], [3.64, 3.42, 35.63], [1.96, 2.08, 34.81], [2.6, 5.38, 34.81], [5.13, 3.75, 33.79], [4.59, 0.46, 33.79], [1.05, 5.66, 32.92], [3.51, 2.36, 32.92], [0.96, 1.85, 32.61], [3.6, 5.14, 32.61], [1.99, 3.76, 31.71], [2.57, 0.47, 31.71], [5.15, 5.44, 30.79], [4.53, 2.15, 30.76], [1.0, 0.76, 29.89], [3.54, 4.1, 29.79], [0.94, 3.53, 29.62], [3.61, 0.22, 29.56], [1.92, 5.44, 28.66], [2.54, 2.15, 28.77], [0.08, 0.47, 27.68], [4.71, 3.82, 27.67], [1.12, 2.38, 26.73], [3.53, 5.73, 26.99], [0.91, 5.16, 26.21], [3.66, 1.87, 26.8], [2.21, 0.52, 25.67], [2.75, 3.85, 25.82]], "largest_force_eV_per_A": 0.03}, "run_times": ["structure search with the learned potential PET-MAD and D3 (88 atoms): 154 s on 16 vCPUs (Intel Xeon).", "r²SCAN+rVV10 potentials and edges of a bulk crystal in our DFT code (16 atoms): 9 s on 16 vCPUs (AMD EPYC).", "HSE06 band edges of a bulk crystal in our DFT code (16 atoms): 14 s on 16 vCPUs (AMD EPYC).", "r²SCAN+rVV10 relaxation of a slab in our DFT code, 3 runs (32 to 88 atoms): 90 to 176 s each on 16 vCPUs (AMD EPYC, Intel Xeon).", "r²SCAN+rVV10 single point of a slab in our DFT code, 3 runs (32 to 88 atoms): 41 to 181 s each on 16 vCPUs (AMD EPYC, Intel Xeon)."]}